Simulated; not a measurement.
{"material": "amorphous Si₆₃Mg₂₄La₁₃ oxynitride with 38% N", "family": "silicate, aluminate and oxynitride glasses", "design": {"Al": 0, "Mg": 24, "Sr": 0, "La": 13, "Y": 0, "Sc": 0, "Ta": 0, "Ti": 0, "nitrogen": 38}, "nominal_atomic_percent": {"Si": 25.99, "Mg": 9.9, "La": 5.36, "O": 36.43, "N": 22.33}, "method": "One small cell of this glass, which a learned potential quenched from the melt. r²SCAN in the DFT code relaxed the atoms without spin, in a cell whose volume the potential had set, and HSE06 was run on the result. A gap lies between a cell's highest filled and lowest empty levels at Γ, so tail and defect states count. The formation energy is from the elements' crystals and O₂ and N₂ molecules, with no correction. The quench is many orders of magnitude faster than any real melt's, and the glass has no hydrogen or pores, so a deposited film may be denser or lighter. This composition may crystallise, unmix or lose nitrogen when it is really melted.", "check_against_measurements": "None of these values has been checked against measurements.", "atoms_in_the_cell": {"La": 4, "Mg": 8, "N": 18, "O": 29, "Si": 21}, "shows_crystalline_order": false, "formation_energy_ev_per_atom": -2.289, "r2scan_gap_ev": 3.223, "hse06_gap_ev": 4.338, "relaxation": {"converged": true, "steps": 8, "energy_change_ev": -0.125, "largest_force_left_ev_per_angstrom": 0.027}, "structure_from_the_learned_potential": {"cubic_cell_side_angstrom": 10.051, "positions_angstrom": {"La": [[2.313, 2.171, 5.393], [9.459, 8.33, 9.291], [1.865, 0.386, 1.78], [2.747, 4.838, 9.354]], "Mg": [[9.209, 5.157, 0.115], [7.286, 9.135, 2.792], [4.005, 7.871, 3.943], [4.572, 1.332, 9.411], [7.262, 2.65, 8.964], [0.368, 5.175, 6.976], [3.08, 7.619, 7.487], [8.281, 3.943, 4.688]], "N": [[6.93, 5.443, 3.92], [5.358, 3.648, 2.219], [1.046, 0.191, 4.144], [3.037, 9.009, 5.696], [6.84, 7.148, 8.84], [4.1, 3.79, 6.37], [9.234, 3.118, 0.076], [7.053, 7.019, 6.366], [9.588, 1.278, 2.34], [7.928, 9.459, 7.678], [8.278, 0.662, 5.142], [2.853, 7.854, 1.969], [6.428, 0.972, 3.142], [0.8, 6.405, 3.122], [0.561, 0.188, 6.745], [3.225, 0.863, 7.583], [6.804, 4.375, 7.652], [7.801, 3.361, 2.424]], "O": [[0.415, 3.878, 2.377], [3.548, 7.03, 9.397], [2.321, 5.755, 7.051], [3.848, 9.688, 0.263], [9.523, 5.452, 5.273], [6.352, 1.775, 0.473], [2.121, 4.527, 4.643], [0.428, 8.616, 1.313], [5.663, 2.113, 7.903], [5.315, 7.548, 1.125], [0.944, 1.13, 9.245], [7.182, 5.64, 1.061], [0.62, 7.782, 5.491], [0.955, 3.583, 8.081], [3.051, 2.24, 3.04], [8.891, 1.9, 7.781], [7.793, 8.26, 1.051], [5.13, 8.841, 7.429], [9.982, 2.623, 4.806], [6.613, 2.783, 5.442], [8.476, 7.627, 4.041], [5.286, 0.596, 5.564], [2.806, 4.722, 2.094], [5.994, 8.097, 3.978], [4.01, 6.386, 5.151], [0.866, 6.213, 0.423], [1.683, 8.717, 8.52], [9.028, 5.874, 8.245], [3.428, 2.772, 0.452]], "Si": [[6.451, 2.229, 2.034], [1.344, 9.249, 5.463], [7.409, 5.908, 7.693], [3.714, 3.3, 1.999], [1.271, 7.27, 1.69], [9.301, 2.824, 1.786], [0.02, 2.47, 8.821], [1.497, 4.846, 3.116], [9.846, 6.823, 4.454], [6.61, 1.222, 4.794], [6.736, 7.176, 0.494], [8.861, 0.494, 6.789], [3.849, 8.085, 0.596], [3.294, 5.153, 5.792], [9.673, 1.176, 4.053], [6.977, 6.963, 4.618], [4.209, 9.933, 6.558], [5.703, 3.349, 6.821], [1.727, 0.218, 8.049], [6.708, 8.306, 7.5], [6.72, 4.722, 2.459]]}}, "structure_relaxed_by_dft": {"cubic_cell_side_angstrom": 10.051, "positions_angstrom": {"La": [[2.297, 2.17, 5.381], [9.426, 8.339, 9.28], [1.863, 0.38, 1.791], [2.715, 4.813, 9.371]], "Mg": [[9.177, 5.174, 0.115], [7.294, 9.175, 2.803], [4.006, 7.863, 3.947], [4.588, 1.307, 9.401], [7.262, 2.645, 8.963], [0.366, 5.179, 6.955], [3.11, 7.604, 7.514], [8.252, 3.946, 4.678]], "N": [[6.916, 5.453, 3.921], [5.382, 3.653, 2.199], [1.02, 0.19, 4.131], [3.027, 9.043, 5.648], [6.847, 7.164, 8.834], [4.107, 3.82, 6.391], [9.297, 3.14, 0.072], [7.042, 7.013, 6.353], [9.558, 1.282, 2.342], [7.909, 9.454, 7.66], [8.267, 0.66, 5.138], [2.832, 7.878, 1.965], [6.411, 1.006, 3.151], [0.792, 6.4, 3.12], [0.561, 0.167, 6.746], [3.237, 0.837, 7.613], [6.834, 4.371, 7.648], [7.823, 3.381, 2.404]], "O": [[0.451, 3.859, 2.404], [3.566, 6.985, 9.407], [2.311, 5.766, 7.07], [3.896, 9.656, 0.261], [9.501, 5.455, 5.269], [6.385, 1.776, 0.474], [2.109, 4.53, 4.672], [0.385, 8.598, 1.324], [5.668, 2.13, 7.92], [5.301, 7.493, 1.144], [0.96, 1.117, 9.232], [7.229, 5.663, 1.041], [0.62, 7.771, 5.494], [0.953, 3.544, 8.006], [3.084, 2.225, 3.044], [8.887, 1.872, 7.799], [7.752, 8.294, 1.047], [5.094, 8.791, 7.398], [9.972, 2.621, 4.806], [6.605, 2.79, 5.452], [8.474, 7.634, 4.042], [5.284, 0.604, 5.587], [2.839, 4.726, 2.13], [6.0, 8.116, 3.974], [3.995, 6.408, 5.172], [0.857, 6.212, 0.424], [1.695, 8.692, 8.541], [9.033, 5.901, 8.241], [3.447, 2.797, 0.466]], "Si": [[6.478, 2.245, 2.026], [1.331, 9.25, 5.444], [7.404, 5.92, 7.677], [3.741, 3.304, 2.02], [1.255, 7.278, 1.694], [9.323, 2.834, 1.787], [0.038, 2.452, 8.804], [1.515, 4.845, 3.131], [9.837, 6.822, 4.451], [6.604, 1.235, 4.804], [6.727, 7.186, 0.49], [8.855, 0.483, 6.777], [3.855, 8.063, 0.599], [3.293, 5.165, 5.806], [9.651, 1.181, 4.048], [6.972, 6.974, 4.608], [4.194, 9.929, 6.553], [5.7, 3.356, 6.836], [1.736, 0.183, 8.048], [6.694, 8.301, 7.48], [6.732, 4.736, 2.451]]}}, "run_times": ["a learned potential's quench at 7 K/ps in LAMMPS, 4 melts to a run, 4 runs (398 to 402 atoms): 3,712 to 5,702 s each on 4 vCPUs (AMD EPYC, Intel Xeon).", "a learned potential's quench of 6 small cells in LAMMPS (80 atoms): 349 s on 4 vCPUs (AMD EPYC).", "r²SCAN relaxation, 6 runs (78 to 80 atoms): 30 to 137 s each on 16 vCPUs (AMD EPYC, Intel Xeon).", "r²SCAN single point, 6 runs (78 to 80 atoms): 6 to 21 s each on 16 vCPUs (AMD EPYC, Intel Xeon).", "HSE06 single point, 6 runs (78 to 80 atoms): 13 to 31 s each on 16 vCPUs (AMD EPYC, Intel Xeon)."]}